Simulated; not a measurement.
{"material": "amorphous Si₉₄Ti₆ oxynitride with 28% N", "family": "silicate, aluminate and oxynitride glasses", "design": {"Al": 0, "Mg": 0, "Sr": 0, "La": 0, "Y": 0, "Sc": 0, "Ta": 0, "Ti": 6, "nitrogen": 28}, "nominal_atomic_percent": {"Si": 34.13, "Ti": 2.18, "O": 45.86, "N": 17.83}, "method": "One small cell of this glass, which a learned potential quenched from the melt. r²SCAN in the DFT code relaxed the atoms without spin, in a cell whose volume the potential had set, and HSE06 was run on the result. A gap lies between a cell's highest filled and lowest empty levels at Γ, so tail and defect states count. The formation energy is from the elements' crystals and O₂ and N₂ molecules, with no correction. The quench is many orders of magnitude faster than any real melt's, and the glass has no hydrogen or pores, so a deposited film may be denser or lighter. This composition may crystallise, unmix or lose nitrogen when it is really melted.", "check_against_measurements": "None of these values has been checked against measurements.", "atoms_in_the_cell": {"N": 14, "O": 37, "Si": 27, "Ti": 2}, "shows_crystalline_order": false, "formation_energy_ev_per_atom": -2.337, "r2scan_gap_ev": 2.761, "hse06_gap_ev": 3.956, "relaxation": {"converged": true, "steps": 7, "energy_change_ev": -0.108, "largest_force_left_ev_per_angstrom": 0.052}, "structure_from_the_learned_potential": {"cubic_cell_side_angstrom": 10.212, "positions_angstrom": {"N": [[0.013, 8.389, 7.841], [9.985, 6.256, 0.532], [3.371, 0.604, 0.613], [6.146, 3.624, 2.871], [5.946, 0.302, 9.508], [1.183, 3.342, 3.737], [3.57, 3.631, 0.477], [3.446, 5.112, 3.32], [3.621, 2.546, 2.753], [1.132, 2.15, 1.207], [3.02, 3.192, 5.52], [4.359, 1.211, 6.986], [0.881, 0.591, 9.164], [1.735, 5.532, 9.508]], "O": [[1.774, 7.345, 4.279], [8.444, 0.348, 8.156], [7.85, 3.295, 6.902], [5.882, 7.395, 8.797], [10.138, 2.389, 6.228], [2.291, 6.835, 1.747], [2.858, 3.349, 8.136], [10.073, 3.473, 9.457], [5.968, 9.338, 7.217], [8.974, 3.003, 2.213], [8.792, 1.317, 0.157], [8.348, 3.721, 4.516], [5.743, 1.364, 1.739], [6.82, 5.024, 8.797], [5.479, 5.809, 0.824], [5.615, 9.123, 1.628], [7.995, 10.021, 2.839], [3.54, 9.508, 8.604], [5.229, 1.393, 4.453], [6.93, 2.543, 9.062], [1.74, 8.434, 10.175], [6.625, 8.154, 3.884], [8.045, 5.373, 2.351], [4.473, 9.283, 5.156], [4.234, 7.459, 3.492], [5.314, 3.672, 7.127], [9.582, 5.676, 8.063], [9.789, 9.107, 4.678], [7.832, 7.382, 7.047], [7.848, 7.795, 1.468], [2.51, 0.638, 5.038], [0.036, 1.107, 3.537], [9.8, 7.132, 3.036], [4.219, 5.5, 8.812], [9.92, 6.691, 5.703], [5.478, 7.091, 6.012], [8.209, 1.131, 5.126]], "Si": [[7.837, 3.919, 2.985], [5.628, 5.944, 9.422], [0.057, 5.121, 9.406], [2.85, 3.664, 3.876], [1.432, 6.87, 0.382], [8.995, 0.166, 4.06], [6.998, 8.781, 2.427], [6.31, 7.766, 7.268], [9.415, 7.075, 7.217], [6.712, 3.663, 7.944], [2.365, 9.873, 9.695], [8.911, 6.608, 1.811], [0.244, 2.49, 2.629], [4.116, 0.598, 5.381], [5.283, 2.162, 3.049], [3.902, 2.889, 6.956], [3.06, 4.489, 9.299], [9.909, 9.866, 8.321], [5.106, 0.223, 0.79], [2.849, 6.701, 3.247], [0.097, 1.944, 10.05], [7.515, 1.08, 9.338], [4.938, 0.018, 8.103], [0.165, 7.581, 4.458], [5.204, 7.962, 4.651], [2.891, 2.204, 1.196], [8.613, 2.632, 5.678]], "Ti": [[4.666, 4.54, 1.888], [1.405, 2.103, 5.216]]}}, "structure_relaxed_by_dft": {"cubic_cell_side_angstrom": 10.212, "positions_angstrom": {"N": [[0.034, 8.369, 7.859], [9.992, 6.269, 0.528], [3.372, 0.61, 0.634], [6.167, 3.609, 2.875], [5.938, 0.317, 9.51], [1.202, 3.325, 3.744], [3.549, 3.655, 0.484], [3.403, 5.136, 3.316], [3.657, 2.607, 2.751], [1.135, 2.152, 1.22], [3.016, 3.192, 5.524], [4.329, 1.198, 6.974], [0.87, 0.591, 9.179], [1.74, 5.539, 9.503]], "O": [[1.774, 7.389, 4.292], [8.446, 0.333, 8.18], [7.855, 3.3, 6.875], [5.871, 7.396, 8.808], [10.13, 2.314, 6.22], [2.295, 6.845, 1.747], [2.872, 3.31, 8.16], [10.072, 3.475, 9.465], [5.958, 9.338, 7.221], [8.996, 3.03, 2.184], [8.783, 1.329, 0.179], [8.394, 3.702, 4.496], [5.751, 1.359, 1.736], [6.821, 5.032, 8.758], [5.462, 5.754, 0.799], [5.623, 9.115, 1.61], [8.005, 9.996, 2.83], [3.54, 9.514, 8.627], [5.232, 1.358, 4.437], [6.936, 2.551, 9.044], [1.745, 8.442, 10.178], [6.626, 8.156, 3.888], [8.049, 5.385, 2.359], [4.465, 9.269, 5.169], [4.25, 7.46, 3.483], [5.306, 3.662, 7.121], [9.578, 5.673, 8.067], [9.784, 9.129, 4.702], [7.834, 7.392, 7.065], [7.833, 7.781, 1.455], [2.515, 0.632, 4.985], [0.009, 1.14, 3.572], [9.792, 7.158, 3.042], [4.22, 5.48, 8.763], [9.928, 6.715, 5.709], [5.491, 7.089, 6.017], [8.159, 1.118, 5.118]], "Si": [[7.849, 3.92, 2.978], [5.62, 5.925, 9.398], [0.071, 5.121, 9.412], [2.856, 3.688, 3.902], [1.443, 6.875, 0.382], [8.977, 0.17, 4.065], [6.992, 8.764, 2.426], [6.307, 7.763, 7.281], [9.416, 7.072, 7.22], [6.711, 3.662, 7.914], [2.362, 9.879, 9.712], [8.918, 6.618, 1.806], [0.245, 2.496, 2.635], [4.107, 0.585, 5.362], [5.296, 2.164, 3.052], [3.898, 2.88, 6.953], [3.063, 4.492, 9.28], [9.912, 9.839, 8.341], [5.109, 0.225, 0.793], [2.84, 6.733, 3.258], [0.089, 1.947, 10.068], [7.521, 1.092, 9.335], [4.932, 0.023, 8.1], [0.165, 7.613, 4.462], [5.211, 7.958, 4.664], [2.899, 2.223, 1.207], [8.619, 2.608, 5.669]], "Ti": [[4.642, 4.538, 1.908], [1.401, 2.073, 5.196]]}}, "run_times": ["a learned potential's quench at 7 K/ps in LAMMPS, 4 melts to a run, 4 runs (397 to 402 atoms): 3,473 to 4,824 s each on 4 vCPUs (AMD EPYC, Intel Xeon).", "a learned potential's quench of 6 small cells in LAMMPS (80 atoms): 274 s on 4 vCPUs (AMD EPYC).", "r²SCAN relaxation, 6 runs (77 to 80 atoms): 13 to 149 s each on 16 vCPUs (AMD EPYC, Intel Xeon).", "r²SCAN single point, 6 runs (77 to 80 atoms): 5 to 17 s each on 16 vCPUs (AMD EPYC, Intel Xeon).", "HSE06 single point, 6 runs (77 to 80 atoms): 14 to 26 s each on 16 vCPUs (AMD EPYC, Intel Xeon)."]}